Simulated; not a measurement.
{"material": "amorphous Ge₁₇Te₈₃", "family": "chalcogenide glasses", "design": {"Ge": 17, "As": 0, "Sb": 0, "Si": 0, "Ga": 0, "chalcogens": {"Te": 100}}, "nominal_atomic_percent": {"Ge": 17, "Te": 83.0}, "method": "One small cell of this glass, which a learned potential quenched from the melt. r²SCAN-D3 in the DFT code relaxed the atoms without spin, in a cell whose volume the potential had set, and HSE06 was run on the result. A gap lies between a cell's highest filled and lowest empty levels at Γ. The gap without tail states leaves about four orbitals per hundred atoms out of each band. The formation energy is from the elements' crystals, with no correction. The quench is many orders of magnitude faster than any real melt's, and the glass has no hydrogen or pores, so a deposited film may be denser or lighter. This composition may crystallise or unmix when it is really melted. In tests r²SCAN-D3 lowered the potential's resting cells by 20 to 75 meV/atom, so the potential's structures are approximate.", "check_against_measurements": "None of these values has been checked against measurements.", "atoms_in_the_cell": {"Ge": 13, "Te": 65}, "shows_crystalline_order": false, "formation_energy_ev_per_atom": 0.079, "r2scan_gap_ev": 0.423, "r2scan_gap_without_tail_states_ev": 0.968, "hse06_gap_ev": 0.643, "hse06_gap_without_tail_states_ev": 1.283, "relaxation": {"converged": true, "steps": 35, "energy_change_ev": -3.835, "largest_force_left_ev_per_angstrom": 0.065}, "structure_from_the_learned_potential": {"cubic_cell_side_angstrom": 14.119, "positions_angstrom": {"Ge": [[8.515, 1.776, 0.177], [6.052, 13.425, 7.517], [4.725, 2.404, 5.729], [12.366, 1.973, 7.335], [13.646, 0.44, 1.926], [1.095, 1.099, 10.231], [11.044, 2.969, 3.114], [2.61, 4.687, 10.55], [5.677, 3.955, 1.971], [9.011, 4.209, 14.036], [11.54, 8.818, 6.734], [8.109, 10.046, 13.373], [6.809, 0.677, 3.452]], "Te": [[0.262, 1.165, 5.87], [13.412, 3.032, 1.919], [12.691, 13.814, 4.268], [10.645, 7.124, 4.957], [13.735, 6.702, 1.149], [1.669, 3.183, 8.506], [2.08, 7.424, 6.753], [8.214, 13.829, 5.989], [5.646, 9.427, 12.677], [5.697, 9.441, 7.696], [12.844, 5.444, 5.159], [4.254, 12.125, 6.189], [13.025, 3.708, 9.159], [10.584, 3.288, 5.888], [0.842, 6.992, 3.622], [6.706, 7.511, 1.77], [1.895, 11.748, 11.736], [9.665, 10.496, 7.42], [8.394, 2.232, 7.553], [3.55, 7.602, 2.502], [11.947, 1.393, 12.705], [3.645, 3.074, 12.309], [6.111, 11.433, 2.388], [6.948, 11.971, 9.536], [8.403, 11.013, 4.969], [6.9, 3.551, 11.168], [6.033, 5.271, 7.859], [8.303, 12.075, 0.879], [0.582, 6.047, 11.456], [13.438, 10.18, 5.583], [2.026, 13.93, 1.489], [0.978, 2.128, 12.669], [6.416, 13.795, 11.537], [3.057, 3.498, 2.52], [11.737, 9.315, 12.687], [12.16, 7.452, 8.871], [1.932, 6.877, 13.768], [2.929, 4.21, 5.169], [9.297, 8.227, 0.681], [12.489, 13.21, 14.103], [13.222, 9.573, 10.257], [4.059, 0.201, 4.424], [3.067, 9.613, 10.408], [3.243, 13.675, 10.243], [5.101, 1.684, 8.258], [11.899, 10.357, 3.193], [7.694, 7.526, 7.975], [14.038, 10.424, 1.448], [9.165, 0.387, 12.179], [1.802, 11.665, 3.088], [1.551, 9.856, 7.935], [9.657, 5.044, 2.281], [6.872, 3.278, 4.422], [4.524, 8.216, 5.219], [7.387, 7.812, 4.435], [9.697, 0.807, 2.345], [4.311, 6.484, 9.69], [13.426, 13.266, 9.797], [6.842, 5.441, 13.19], [11.138, 0.041, 8.553], [10.923, 4.877, 12.388], [5.943, 1.47, 0.758], [9.528, 4.016, 10.12], [4.341, 11.282, 0.132], [9.612, 10.481, 11.301]]}}, "structure_relaxed_by_dft": {"cubic_cell_side_angstrom": 14.119, "positions_angstrom": {"Ge": [[8.356, 1.68, 0.191], [6.332, 13.254, 7.475], [4.817, 2.221, 5.906], [12.211, 2.401, 7.288], [13.557, 0.414, 1.837], [1.246, 1.072, 10.379], [11.138, 3.041, 3.278], [2.584, 4.843, 10.764], [5.591, 3.755, 2.245], [8.993, 4.085, 13.983], [11.5, 8.876, 6.329], [8.526, 10.219, 13.344], [7.092, 0.539, 3.542]], "Te": [[0.042, 2.237, 5.559], [13.321, 2.978, 1.499], [13.035, 14.023, 4.39], [10.707, 7.336, 4.385], [13.498, 6.685, 0.822], [2.097, 3.104, 8.843], [1.33, 7.425, 7.057], [8.555, 14.075, 6.22], [6.184, 9.484, 12.425], [5.57, 9.129, 7.745], [12.818, 5.562, 4.716], [4.583, 12.166, 5.894], [13.02, 3.735, 9.409], [10.186, 3.844, 6.473], [0.301, 7.682, 3.307], [6.083, 6.715, 1.94], [1.705, 11.539, 12.026], [9.508, 10.263, 7.306], [8.26, 2.41, 7.921], [3.248, 7.242, 2.493], [12.032, 0.867, 12.378], [3.467, 3.573, 12.902], [6.246, 10.448, 2.285], [6.545, 11.766, 9.683], [8.889, 11.283, 4.819], [5.941, 3.352, 11.746], [6.237, 5.071, 8.395], [8.182, 12.02, 1.135], [0.351, 6.178, 11.186], [13.162, 10.762, 5.62], [1.93, 14.028, 1.05], [0.44, 2.011, 12.763], [6.133, 13.82, 11.518], [3.015, 3.414, 2.993], [11.853, 8.866, 13.226], [12.462, 7.636, 8.426], [1.4, 7.845, 13.137], [3.305, 4.33, 5.561], [9.505, 8.066, 0.345], [12.353, 12.933, 0.041], [13.008, 10.097, 9.378], [3.901, 0.312, 4.343], [2.962, 9.372, 10.85], [3.131, 13.295, 10.321], [5.199, 1.328, 8.387], [11.92, 11.042, 3.18], [7.793, 7.474, 7.914], [0.149, 10.341, 1.516], [8.84, 0.195, 12.215], [2.263, 11.76, 2.63], [1.918, 9.772, 8.093], [9.395, 4.862, 2.309], [6.94, 3.118, 4.516], [4.232, 8.088, 5.239], [6.794, 7.118, 4.584], [9.705, 0.838, 2.306], [4.347, 6.573, 9.938], [0.004, 13.531, 8.761], [7.279, 5.6, 12.679], [11.514, 0.017, 8.098], [11.291, 4.52, 12.849], [5.86, 1.278, 0.983], [10.451, 4.69, 10.213], [4.472, 10.703, 0.183], [10.332, 10.657, 11.509]]}}, "run_times": ["a learned potential's quench at 0.5 K/ps in LAMMPS, 4 melts to a run, 4 runs (400 atoms): 4,110 to 4,309 s each on 4 vCPUs (Intel Xeon).", "a learned potential's quench of 6 small cells in LAMMPS (81 atoms): 181 s on 4 vCPUs (AMD EPYC).", "r²SCAN-D3 relaxation, 6 runs (78 to 82 atoms): 198 to 789 s each on 16 vCPUs (AMD EPYC, Intel Xeon).", "r²SCAN-D3 single point, 6 runs (78 to 82 atoms): 10 to 25 s each on 16 vCPUs (AMD EPYC, Intel Xeon).", "HSE06 single point, 6 runs (78 to 82 atoms): 28 to 60 s each on 16 vCPUs (AMD EPYC, Intel Xeon)."]}